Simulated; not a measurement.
{"subject": "Diffusion of the Al vacancy along the Σ3 (112)[1-10] symmetric tilt boundary of RuAl (CsCl type)", "series": ["Vacancies, alone or with a guest, diffusing along the Σ3 (112)[1-10] symmetric tilt boundary of RuAl (CsCl type), in which the moving element changes", "Diffusion of the Al vacancy along grain boundaries of RuAl (CsCl type), in which the boundary changes"], "method": "Plane-wave PAW r²SCAN, at a cutoff of 450 eV, with no spin–orbit coupling, zero-point energy, tunnelling or entropy. The periodic cell has 176 sites and one defect, 9.9 Å from its images. Its size is fixed, as are the atoms at its second boundary, 13.5 Å away. The perfect crystal's cell has 128 sites, and meshes that are about as dense. A learned potential proposed the defect's forms and the hops between them, some of several atoms at once, within about 4.5 Å of the boundary. An optimiser of ours then relaxed on r²SCAN's forces the forms that might be lowest, and the forms and saddles of the lowest routes, aiming at 0.03 eV/Å, on 4 k-points and with a Gaussian smearing of 0.25 eV. Those runs had no spin. Hops in which atoms pass from site to site in a ring round the cell, or that take an antisite about half its width from the rest of the defect, were left out. Each relaxed hop was traced from end to end, in steps that move no atom by more than about 1 Å, so a short one may have no points but its ends and its top. No frequencies were calculated. Each energy is a single point on 24 k-points, with a search for lower electronic states, extrapolated from a smearing of 0.15 eV. There the program solves a few k-points and interpolates to the rest, and the search's trials take a coarser mesh. The other methods are such single points on r²SCAN's deciding structures, on 24 k-points, scaled to their own volume of RuAl: PBEsol (360 eV, lengths × 0.9975) and RPBE (360 eV, lengths × 1.0131). Lengths, charges and moments are r²SCAN's. A route is a chain of hops that carries the defect on without end, at least partly along the named direction, and its migration barrier is its highest point over that defect's lowest form. Either element could hop into the vacancy, making antisites near it (up to three in the search's starts), so the defect is any such group that lacks one Al atom, and it travels whole. Routes that need a second vacancy are left out. The clean boundary has the crystal's composition, and a strongly bound defect may mean that a real one doesn't. Each migration barrier counts from the lowest state in its own cell, so where the boundary binds the mover it can have a higher one than the crystal and still carry more.", "known_errors": "In random cases without a gap, a second search, twice as hard and on another potential, changed the easiest direction's value by 0.03 eV on average (2% of the mean value), and by over 0.1 eV in 4 of 32, and the other direction's by 0.02 eV on average (1% of the mean value), and by over 0.1 eV in 3 of 32. In tests, mostly of metals' grain boundaries, a new search in a cell of about twice the area changed the easiest direction's value by 0.15 eV on average (8% of the mean value), and by over 0.1 eV in 7 of 12, and the other direction's by 0.13 eV on average (6% of the mean value), and by over 0.1 eV in 3 of 11. One ordered boundary or interface at 0 K isn't a real one, which is more disordered and has many routes. ", "lab_check": "Too few measurements could be compared to pass or fail our migration barriers in conducting compounds. The mean error of r²SCAN was 1.56 eV for 3 loosely measured activation energies of guests in films of TiN (205% of their size, with all of ours too high). Such measurements disagree widely, and a film may have open gaps between its grains.", "clean_boundary": {"method": "r²SCAN", "crystal": "CsCl type", "sigma": 3, "disorientation_deg": 60.0, "energy_J_m2": 0.633, "excess_volume_A": 0.14, "work_of_separation_J_m2": 4.86, "roomiest_hole_radius_A": 1.87, "roomiest_hole_radius_in_the_bulk_A": 1.67, "repeat_in_coincidence_cells": 1, "found_by": "A search of 1,492 trials on interatomic potentials, ranked by the learned PET-MAD, varied the grains' slide, the boundary's number of atoms and its repeat, at the crystal's composition. r²SCAN relaxed the lowest candidates, and this is the lowest of those that ended soundly, or the simplest that ties with it."}, "doubts": ["Some of these results are doubtful; see the notes after them."], "in_the_perfect_crystal": [{"defect": "the Al vacancy", "searched": {"PET-MAD": {"starts": 131, "forms": 96, "paths": 316}, "r²SCAN": {"forms": 9, "paths": 2, "further_tops_looked_at": 2}}, "forms": [{"form": "A", "antisites": ["Ru on Al, 4.9 Å from the empty site"], "element_of_the_empty_site": "Ru", "emptiest_Ru_site_before_it_was_emptied": {"neighbours_A": {"Al": [2.58, 2.58, 2.58, 2.58, 2.58, 2.58, 2.58, 2.58], "Ru": [2.98, 2.98, 2.98, 2.98, 2.98, 2.98]}, "next_atom_beyond_those_A": 4.22, "Voronoi_volume_A3": 13.3}, "nearest_atom_to_that_site_now_A": 2.59, "over_the_lowest_form_eV": {"r²SCAN": 0.0}}, {"form": "B", "antisites": ["Ru on Al, 2.6 Å from the empty site"], "element_of_the_empty_site": "Ru", "emptiest_Ru_site_before_it_was_emptied": {"neighbours_A": {"Al": [2.58, 2.58, 2.58, 2.58, 2.58, 2.58, 2.58, 2.58], "Ru": [2.98, 2.98, 2.98, 2.98, 2.98, 2.98]}, "next_atom_beyond_those_A": 4.22, "Voronoi_volume_A3": 13.3}, "nearest_atom_to_that_site_now_A": 2.34, "over_the_lowest_form_eV": {"r²SCAN": 0.01}}, {"form": "C", "emptiest_Al_site_before_it_was_emptied": {"neighbours_A": {"Ru": [2.58, 2.58, 2.58, 2.58, 2.58, 2.58, 2.58, 2.58], "Al": [2.98, 2.98, 2.98, 2.98, 2.98, 2.98]}, "next_atom_beyond_those_A": 4.22, "Voronoi_volume_A3": 13.3}, "nearest_atom_to_that_site_now_A": 2.48, "over_the_lowest_form_eV": {"r²SCAN": 0.76}}, {"form": "D", "antisites": ["Al on Ru, 3.0 Å from the empty site", "Ru on Al, 2.6 Å from the empty site", "Ru on Al, 2.6 Å from the empty site"], "element_of_the_empty_site": "Ru", "emptiest_Ru_site_before_it_was_emptied": {"neighbours_A": {"Al": [2.58, 2.58, 2.58, 2.58, 2.58, 2.58, 2.58, 2.58], "Ru": [2.98, 2.98, 2.98, 2.98, 2.98, 2.98]}, "next_atom_beyond_those_A": 4.22, "Voronoi_volume_A3": 13.3}, "nearest_atom_to_that_site_now_A": 2.39, "over_the_lowest_form_eV": {"r²SCAN": 1.12}}, {"form": "E", "antisites": ["Al on Ru, 4.2 Å from the empty site", "Ru on Al, 2.6 Å from the empty site", "Ru on Al, 2.6 Å from the empty site"], "element_of_the_empty_site": "Ru", "emptiest_Ru_site_before_it_was_emptied": {"neighbours_A": {"Al": [2.58, 2.58, 2.58, 2.58, 2.58, 2.58, 2.58, 2.58], "Ru": [2.98, 2.98, 2.98, 2.98, 2.98, 2.98]}, "next_atom_beyond_those_A": 4.22, "Voronoi_volume_A3": 13.3}, "nearest_atom_to_that_site_now_A": 2.31, "over_the_lowest_form_eV": {"r²SCAN": 1.13}}, {"form": "F", "antisites": ["Al on Ru, 4.2 Å from the empty site", "Ru on Al, 2.6 Å from the empty site", "Ru on Al, 2.6 Å from the empty site"], "element_of_the_empty_site": "Ru", "emptiest_Ru_site_before_it_was_emptied": {"neighbours_A": {"Al": [2.58, 2.58, 2.58, 2.58, 2.58, 2.58, 2.58, 2.58], "Ru": [2.98, 2.98, 2.98, 2.98, 2.98, 2.98]}, "next_atom_beyond_those_A": 4.22, "Voronoi_volume_A3": 13.3}, "nearest_atom_to_that_site_now_A": 2.3, "over_the_lowest_form_eV": {"r²SCAN": 1.36}}, {"form": "G", "antisites": ["Al on Ru, 3.0 Å from the empty site", "Ru on Al, 2.6 Å from the empty site", "Ru on Al, 4.9 Å from the empty site"], "element_of_the_empty_site": "Ru", "emptiest_Ru_site_before_it_was_emptied": {"neighbours_A": {"Al": [2.58, 2.58, 2.58, 2.58, 2.58, 2.58, 2.58, 2.58], "Ru": [2.98, 2.98, 2.98, 2.98, 2.98, 2.98]}, "next_atom_beyond_those_A": 4.22, "Voronoi_volume_A3": 13.3}, "nearest_atom_to_that_site_now_A": 2.54, "over_the_lowest_form_eV": {"r²SCAN": 1.44}}, {"form": "H", "antisites": ["Al on Ru, 3.0 Å from the empty site", "Ru on Al, 2.6 Å from the empty site", "Ru on Al, 2.6 Å from the empty site"], "element_of_the_empty_site": "Ru", "emptiest_Ru_site_before_it_was_emptied": {"neighbours_A": {"Al": [2.58, 2.58, 2.58, 2.58, 2.58, 2.58, 2.58, 2.58], "Ru": [2.98, 2.98, 2.98, 2.98, 2.98, 2.98]}, "next_atom_beyond_those_A": 4.22, "Voronoi_volume_A3": 13.3}, "nearest_atom_to_that_site_now_A": 2.35, "over_the_lowest_form_eV": {"r²SCAN": 1.72}}], "main_hops": [{"hop": 1, "between_forms": ["C", "B"], "atoms_that_move_A": [["Ru", 2.24]], "Ru_at_the_top": {"neighbours_A": {"Ru": [2.47, 2.48, 2.48], "Al": [2.61, 2.61, 2.61]}, "next_atom_beyond_those_A": 3.16, "Voronoi_volume_A3": 16.4, "Bader_charge_e": -0.6, "moment_muB": 0.2}, "top_over_its_two_ends_eV": {"r²SCAN": [0.73, 1.49]}, "top_over_the_lowest_form_eV": {"r²SCAN": 1.5}}, {"hop": 2, "between_forms": ["H", "B"], "atoms_that_move_A": [["Al", 2.66], ["Ru", 2.37]], "Al_at_the_top": {"neighbours_A": {"Ru": [2.53, 2.59, 2.7, 2.7, 2.83, 3.02, 3.03], "Al": [2.65, 2.69, 2.69, 2.73, 2.75, 2.76]}, "next_atom_beyond_those_A": 4.09, "Voronoi_volume_A3": 13.9, "Bader_charge_e": 1.49, "moment_muB": -0.0}, "top_over_its_two_ends_eV": {"r²SCAN": [0.89, 2.6]}, "top_over_the_lowest_form_eV": {"r²SCAN": 2.61}}], "lowest_route_in_any_direction": {"hops_in_a_repeat": 4, "repeat_A": 4.21, "highest_hop": 2, "migration_barrier_eV": {"r²SCAN": 2.61, "PBEsol": 2.68, "RPBE": 2.48}}}], "at_the_boundary": [{"defect": "the Al vacancy", "searched": {"PET-MAD": {"starts": 786, "forms": 266, "paths": 840}, "r²SCAN": {"forms": 21, "paths": 10, "further_tops_looked_at": 16}}, "forms": [{"form": "A", "antisites": ["Ru on Al, 4.8 Å from the empty site"], "element_of_the_empty_site": "Ru", "emptiest_Ru_site_before_it_was_emptied": {"height_A": 1.26, "neighbours_A": {"Ru": [2.51, 2.94, 2.94, 2.97, 2.97, 3.0], "Al": [2.57, 2.61, 2.61, 2.61, 2.64, 2.64, 2.65]}, "next_atom_beyond_those_A": 3.66, "Voronoi_volume_A3": 13.6}, "nearest_atom_to_that_site_now_A": 2.4, "over_the_lowest_form_eV": {"r²SCAN": 0.0}}, {"form": "B", "antisites": ["Ru on Al, 5.0 Å from the empty site"], "element_of_the_empty_site": "Ru", "emptiest_Ru_site_before_it_was_emptied": {"height_A": 3.74, "neighbours_A": {"Al": [2.53, 2.57, 2.57, 2.57, 2.57, 2.58, 2.58, 2.59], "Ru": [2.96, 2.96, 2.98, 3.0, 3.04, 3.04]}, "next_atom_beyond_those_A": 4.19, "Voronoi_volume_A3": 13.2}, "nearest_atom_to_that_site_now_A": 2.5, "over_the_lowest_form_eV": {"r²SCAN": 0.16}}, {"form": "C", "antisites": ["Ru on Al, 4.9 Å from the empty site"], "element_of_the_empty_site": "Ru", "emptiest_Ru_site_before_it_was_emptied": {"height_A": 0.0, "neighbours_A": {"Al": [2.56, 2.6, 2.63, 2.63, 2.68, 2.68, 2.68, 2.68], "Ru": [2.94, 2.94, 2.94, 2.94, 3.07, 3.07]}, "next_atom_beyond_those_A": 4.13, "Voronoi_volume_A3": 14.0}, "nearest_atom_to_that_site_now_A": 2.51, "over_the_lowest_form_eV": {"r²SCAN": 0.18}}, {"form": "D", "antisites": ["Ru on Al, 5.1 Å from the empty site"], "element_of_the_empty_site": "Ru", "emptiest_Ru_site_before_it_was_emptied": {"height_A": 3.74, "neighbours_A": {"Al": [2.53, 2.57, 2.57, 2.57, 2.57, 2.58, 2.58, 2.59], "Ru": [2.96, 2.96, 2.98, 3.0, 3.04, 3.04]}, "next_atom_beyond_those_A": 4.19, "Voronoi_volume_A3": 13.2}, "nearest_atom_to_that_site_now_A": 2.48, "over_the_lowest_form_eV": {"r²SCAN": 0.21}}, {"form": "E", "antisites": ["Ru on Al, 4.9 Å from the empty site"], "element_of_the_empty_site": "Ru", "emptiest_Ru_site_before_it_was_emptied": {"height_A": 2.46, "neighbours_A": {"Al": [2.54, 2.54, 2.56, 2.58, 2.59, 2.6, 2.6, 2.62], "Ru": [2.97, 2.97, 2.99, 3.04, 3.04, 3.07]}, "next_atom_beyond_those_A": 4.13, "Voronoi_volume_A3": 13.3}, "nearest_atom_to_that_site_now_A": 2.43, "over_the_lowest_form_eV": {"r²SCAN": 0.3}}, {"form": "F", "antisites": ["Ru on Al, 2.6 Å from the empty site"], "element_of_the_empty_site": "Ru", "emptiest_Ru_site_before_it_was_emptied": {"height_A": 1.26, "neighbours_A": {"Ru": [2.51, 2.94, 2.94, 2.97, 2.97, 3.0], "Al": [2.57, 2.61, 2.61, 2.61, 2.64, 2.64, 2.65]}, "next_atom_beyond_those_A": 3.66, "Voronoi_volume_A3": 13.6}, "nearest_atom_to_that_site_now_A": 2.39, "over_the_lowest_form_eV": {"r²SCAN": 0.31}}, {"form": "G", "antisites": ["Ru on Al, 2.6 Å from the empty site"], "element_of_the_empty_site": "Ru", "emptiest_Ru_site_before_it_was_emptied": {"height_A": 2.46, "neighbours_A": {"Al": [2.54, 2.54, 2.56, 2.58, 2.59, 2.6, 2.6, 2.62], "Ru": [2.97, 2.97, 2.99, 3.04, 3.04, 3.07]}, "next_atom_beyond_those_A": 4.13, "Voronoi_volume_A3": 13.3}, "nearest_atom_to_that_site_now_A": 2.46, "over_the_lowest_form_eV": {"r²SCAN": 0.46}}, {"form": "H", "antisites": ["Ru on Al, 2.6 Å from the empty site"], "element_of_the_empty_site": "Ru", "emptiest_Ru_site_before_it_was_emptied": {"height_A": 1.26, "neighbours_A": {"Ru": [2.51, 2.94, 2.94, 2.97, 2.97, 3.0], "Al": [2.57, 2.61, 2.61, 2.61, 2.64, 2.64, 2.65]}, "next_atom_beyond_those_A": 3.66, "Voronoi_volume_A3": 13.6}, "nearest_atom_to_that_site_now_A": 2.08, "over_the_lowest_form_eV": {"r²SCAN": 0.71}}, {"form": "I", "antisites": ["Ru on Al, 2.6 Å from the empty site"], "element_of_the_empty_site": "Ru", "emptiest_Ru_site_before_it_was_emptied": {"height_A": 1.26, "neighbours_A": {"Ru": [2.51, 2.94, 2.94, 2.97, 2.97, 3.0], "Al": [2.57, 2.61, 2.61, 2.61, 2.64, 2.64, 2.65]}, "next_atom_beyond_those_A": 3.66, "Voronoi_volume_A3": 13.6}, "nearest_atom_to_that_site_now_A": 2.38, "over_the_lowest_form_eV": {"r²SCAN": 0.95}}, {"form": "J", "emptiest_Al_site_before_it_was_emptied": {"height_A": 1.36, "neighbours_A": {"Ru": [2.53, 2.54, 2.54, 2.57, 2.61, 2.68, 2.68], "Al": [2.72, 2.93, 2.94, 2.94, 2.99, 2.99]}, "next_atom_beyond_those_A": 3.66, "Voronoi_volume_A3": 13.7}, "nearest_atom_to_that_site_now_A": 2.41, "over_the_lowest_form_eV": {"r²SCAN": 1.3}}, {"form": "K", "antisites": ["Al on Ru, 2.9 Å from the empty site", "Ru on Al, 2.6 Å from the empty site", "Ru on Al, 2.7 Å from the empty site"], "element_of_the_empty_site": "Ru", "emptiest_Ru_site_before_it_was_emptied": {"height_A": 0.0, "neighbours_A": {"Al": [2.56, 2.6, 2.63, 2.63, 2.68, 2.68, 2.68, 2.68], "Ru": [2.94, 2.94, 2.94, 2.94, 3.07, 3.07]}, "next_atom_beyond_those_A": 4.13, "Voronoi_volume_A3": 14.0}, "nearest_atom_to_that_site_now_A": 2.46, "over_the_lowest_form_eV": {"r²SCAN": 1.49}}, {"form": "L", "emptiest_Al_site_before_it_was_emptied": {"height_A": 0.0, "neighbours_A": {"Ru": [2.56, 2.56, 2.56, 2.6, 2.64, 2.64, 2.64, 2.64], "Al": [2.99, 2.99, 2.99, 2.99, 3.13, 3.13]}, "next_atom_beyond_those_A": 4.16, "Voronoi_volume_A3": 13.8}, "nearest_atom_to_that_site_now_A": 2.34, "over_the_lowest_form_eV": {"r²SCAN": 1.51}}, {"form": "M", "antisites": ["Al on Ru, 2.9 Å from the empty site", "Ru on Al, 2.6 Å from the empty site", "Ru on Al, 2.7 Å from the empty site"], "element_of_the_empty_site": "Ru", "emptiest_Ru_site_before_it_was_emptied": {"height_A": 0.0, "neighbours_A": {"Al": [2.56, 2.6, 2.63, 2.63, 2.68, 2.68, 2.68, 2.68], "Ru": [2.94, 2.94, 2.94, 2.94, 3.07, 3.07]}, "next_atom_beyond_those_A": 4.13, "Voronoi_volume_A3": 14.0}, "nearest_atom_to_that_site_now_A": 2.33, "over_the_lowest_form_eV": {"r²SCAN": 1.7}}, {"form": "N", "emptiest_Al_site_before_it_was_emptied": {"height_A": 2.52, "neighbours_A": {"Ru": [2.57, 2.57, 2.57, 2.58, 2.59, 2.61, 2.61, 2.63], "Al": [2.94, 2.94, 2.94, 3.02, 3.02, 3.13]}, "next_atom_beyond_those_A": 4.16, "Voronoi_volume_A3": 13.4}, "nearest_atom_to_that_site_now_A": 2.46, "over_the_lowest_form_eV": {"r²SCAN": 1.85}}, {"form": "O", "antisites": ["Al on Ru, 2.6 Å from the empty site", "Ru on Al, 2.9 Å from the empty site"], "element_of_the_empty_site": "Al", "emptiest_Al_site_before_it_was_emptied": {"height_A": 2.52, "neighbours_A": {"Ru": [2.57, 2.57, 2.57, 2.58, 2.59, 2.61, 2.61, 2.63], "Al": [2.94, 2.94, 2.94, 3.02, 3.02, 3.13]}, "next_atom_beyond_those_A": 4.16, "Voronoi_volume_A3": 13.4}, "nearest_atom_to_that_site_now_A": 2.35, "over_the_lowest_form_eV": {"r²SCAN": 2.31}}, {"form": "P", "antisites": ["Al on Ru, 2.6 Å from the empty site", "Ru on Al, 4.3 Å from the empty site"], "element_of_the_empty_site": "Al", "emptiest_Al_site_before_it_was_emptied": {"height_A": 0.0, "neighbours_A": {"Ru": [2.56, 2.56, 2.56, 2.6, 2.64, 2.64, 2.64, 2.64], "Al": [2.99, 2.99, 2.99, 2.99, 3.13, 3.13]}, "next_atom_beyond_those_A": 4.16, "Voronoi_volume_A3": 13.8}, "nearest_atom_to_that_site_now_A": 2.39, "over_the_lowest_form_eV": {"r²SCAN": 2.55}}], "main_hops": [{"hop": 1, "between_forms": ["I", "N"], "atoms_that_move_A": [["Ru", 2.32]], "Ru_at_the_top": {"height_A": 1.72, "neighbours_A": {"Ru": [2.47, 2.49, 2.52, 2.9], "Al": [2.61, 2.62, 2.66, 3.0]}, "next_atom_beyond_those_A": 3.13, "Voronoi_volume_A3": 16.2, "Bader_charge_e": -0.54, "moment_muB": 0.64}, "top_over_its_two_ends_eV": {"r²SCAN": [1.28, 0.39]}, "top_over_the_lowest_form_eV": {"r²SCAN": 2.24}}, {"hop": 2, "between_forms": ["O", "H"], "atoms_that_move_A": [["Al", 2.36], ["Ru", 0.82]], "Al_at_the_top": {"height_A": 1.59, "neighbours_A": {"Ru": [2.53, 2.54, 2.55, 2.58, 2.8], "Al": [2.64, 2.66, 2.95, 3.03]}, "next_atom_beyond_those_A": 3.45, "Voronoi_volume_A3": 16.3, "Bader_charge_e": 1.67, "moment_muB": 0.0}, "top_over_its_two_ends_eV": {"r²SCAN": [0.13, 1.73]}, "top_over_the_lowest_form_eV": {"r²SCAN": 2.44}}, {"hop": 3, "between_forms": ["L", "F"], "atoms_that_move_A": [["Ru", 2.55]], "Ru_at_the_top": {"height_A": 0.75, "neighbours_A": {"Ru": [2.35, 2.48, 2.62], "Al": [2.53, 2.65]}, "next_atom_beyond_those_A": 2.95, "Voronoi_volume_A3": 16.6, "Bader_charge_e": -0.62}, "top_over_its_two_ends_eV": {"r²SCAN": [1.05, 2.25]}, "top_over_the_lowest_form_eV": {"r²SCAN": 2.56}}, {"hop": 4, "between_forms": ["P", "H"], "atoms_that_move_A": [["Al", 2.7], ["Ru", 0.81]], "Al_at_the_top": {"height_A": 1.24, "neighbours_A": {"Ru": [2.46, 2.55, 2.62, 2.9, 2.93, 3.02], "Al": [2.65, 2.66, 2.72, 2.79, 2.89]}, "next_atom_beyond_those_A": 3.25, "Voronoi_volume_A3": 15.5, "Bader_charge_e": 1.52, "moment_muB": 0.0}, "top_over_its_two_ends_eV": {"r²SCAN": [0.21, 2.05]}, "top_over_the_lowest_form_eV": {"r²SCAN": 2.76}}, {"hop": 5, "between_forms": ["M", "I"], "atoms_that_move_A": [["Ru", 2.41], ["Al", 2.38]], "Ru_at_the_top": {"height_A": 0.48, "neighbours_A": {"Ru": [2.44, 2.68, 2.93], "Al": [2.45, 2.51, 2.55, 3.01]}, "next_atom_beyond_those_A": 3.22, "Voronoi_volume_A3": 16.8, "Bader_charge_e": -1.06, "moment_muB": 0.29}, "top_over_its_two_ends_eV": {"r²SCAN": [1.3, 2.05]}, "top_over_the_lowest_form_eV": {"r²SCAN": 3.01}}, {"hop": 6, "between_forms": ["M", "O"], "atoms_that_move_A": [["Ru", 2.21]], "Ru_at_the_top": {"height_A": 0.94, "neighbours_A": {"Al": [2.51, 2.59, 2.6, 2.97], "Ru": [2.58, 2.58, 2.7, 3.13]}, "next_atom_beyond_those_A": 3.22, "Voronoi_volume_A3": 16.7, "Bader_charge_e": -0.93, "moment_muB": 0.57}, "top_over_its_two_ends_eV": {"r²SCAN": [1.33, 0.72]}, "top_over_the_lowest_form_eV": {"r²SCAN": 3.03}}, {"hop": 7, "between_forms": ["J", "L"], "atoms_that_move_A": [["Al", 3.02]], "Al_at_the_top": {"height_A": 0.61, "neighbours_A": {"Ru": [2.37, 2.37, 2.41, 2.61], "Al": [2.51]}, "next_atom_beyond_those_A": 3.14, "Voronoi_volume_A3": 16.9, "Bader_charge_e": 1.75, "moment_muB": 0.0}, "top_over_its_two_ends_eV": {"r²SCAN": [1.84, 1.63]}, "top_over_the_lowest_form_eV": {"r²SCAN": 3.13}}, {"hop": 8, "between_forms": ["K", "P"], "atoms_that_move_A": [["Ru", 2.31]], "Ru_at_the_top": {"height_A": 0.01, "neighbours_A": {"Ru": [2.46, 2.59, 2.61], "Al": [2.53, 2.59, 2.63]}, "next_atom_beyond_those_A": 2.99, "Voronoi_volume_A3": 16.9, "Bader_charge_e": -0.87, "moment_muB": 0.72}, "top_over_its_two_ends_eV": {"r²SCAN": [1.84, 0.78]}, "top_over_the_lowest_form_eV": {"r²SCAN": 3.32}}], "lowest_route_along_[1-10]": {"hops_in_a_repeat": 8, "repeat_A": {"[1-10]": 4.22, "[11-1]": 0.0}, "highest_hop": 6, "migration_barrier_eV": {"r²SCAN": 3.03, "PBEsol": 3.06, "RPBE": 2.8}}, "lowest_route_along_[11-1]": {"hops_in_a_repeat": 6, "repeat_A": {"[1-10]": 0.0, "[11-1]": 5.17}, "highest_hop": 8, "migration_barrier_eV": {"r²SCAN": 3.32, "PBEsol": 3.42, "RPBE": 3.1}}}], "result": {"in the perfect crystal": {"migration_barrier_eV": {"r²SCAN": 2.61, "PBEsol": 2.68, "RPBE": 2.48}}, "along [1-10]": {"migration_barrier_eV": {"r²SCAN": 3.03, "PBEsol": 3.06, "RPBE": 2.8}}, "along [11-1]": {"migration_barrier_eV": {"r²SCAN": 3.32, "PBEsol": 3.42, "RPBE": 3.1}}, "segregation_energy_eV_negative_if_bound": {"r²SCAN": -1.18, "PBEsol": -1.21, "RPBE": -1.11}, "easiest_top_over_the_lowest_state_in_the_perfect_crystal_eV": {"r²SCAN": 1.85, "PBEsol": 1.85, "RPBE": 1.69}, "easiest_direction_less_the_perfect_crystal_eV": {"r²SCAN": 0.42, "PBEsol": 0.37, "RPBE": 0.32}, "agreement": "The methods agree on the sign. In r²SCAN, PBEsol and RPBE the migration barrier is higher along the boundary. They span 0.10 eV, or 24% of the largest.", "with_the_segregation_energy_counted": {"about": "That difference plus the segregation energy is the change in the activation energy of the flux that this defect carries, while it's dilute and in equilibrium with the perfect crystal. A strongly bound one soon fills its sites, and then gains less. Another defect may carry more.", "easiest_direction_less_the_perfect_crystal_eV": {"r²SCAN": -0.76, "PBEsol": -0.84, "RPBE": -0.79}, "agreement": "The methods agree on the sign. In r²SCAN, PBEsol and RPBE that flux has a lower activation energy along the boundary. They span 0.08 eV, or 10% of the largest."}, "log10_rates": {"about": "The common logarithm of (kT/h) exp(−E/kT), per second, with that migration barrier as E. The prefactor is assumed, and entropies and correlation are left out, so it may be off by a few powers of ten. It's for a defect that is already there.", "at_100_C": {"easiest direction": {"r²SCAN": -28.0, "PBEsol": -28.4, "RPBE": -24.9, "spread": 3.5}, "perfect crystal": {"r²SCAN": -22.4, "PBEsol": -23.3, "RPBE": -20.6, "spread": 2.7}}, "at_400_C": {"easiest direction": {"r²SCAN": -9.5, "PBEsol": -9.8, "RPBE": -7.8, "spread": 2.0}, "perfect crystal": {"r²SCAN": -6.4, "PBEsol": -6.9, "RPBE": -5.4, "spread": 1.5}}}}, "structures": {"of": "the Al vacancy, at the boundary, relaxed in r²SCAN", "cell_A": [[8.4373, 5.1668, 0.0], [-8.4373, 5.1668, 0.0], [0.0, 0.0, 27.0687]], "boundary_at_z_A": 13.53, "symbols": "Ru Ru Ru Ru Ru Ru Ru Ru Ru Ru Ru Ru Al Al Al Al Al Al Al Al Al Al Al Al Ru Ru Ru Ru Ru Ru Ru Ru Ru Ru Ru Ru Ru Ru Ru Ru Ru Ru Ru Ru Ru Ru Ru Ru Ru Ru Ru Ru Ru Ru Ru Ru Ru Ru Ru Ru Ru Ru Ru Ru Ru Ru Ru Ru Ru Ru Ru Ru Ru Ru Ru Ru Ru Ru Ru Ru Ru Ru Ru Ru Ru Ru Ru Ru Ru Ru Ru Ru Ru Ru Ru Ru Ru Ru Ru Ru Al Al Al Al Al Al Al Al Al Al Al Al Al Al Al Al Al Al Al Al Al Al Al Al Al Al Al Al Al Al Al Al Al Al Al Al Al Al Al Al Al Al Al Al Al Al Al Al Al Al Al Al Al Al Al Al Al Al Al Al Al Al Al Al Al Al Al Al Al Al Al Al Al Al Al", "lowest_form_A": [[-3.16, 8.68, 0.0], [-1.06, 10.3, 1.26], [-1.06, 10.3, 25.81], [1.06, 3.52, 0.0], [3.16, 5.14, 1.26], [3.16, 5.14, 25.81], [1.06, 8.68, 0.0], [3.16, 10.3, 1.26], [3.16, 10.3, 25.81], [5.27, 8.68, 0.0], [7.38, 10.3, 1.26], [7.38, 10.3, 25.81], [-3.16, 6.12, 0.0], [-1.06, 7.74, 1.36], [-1.06, 7.74, 25.71], [1.06, 0.95, 0.0], [3.16, 2.57, 1.36], [3.16, 2.57, 25.71], [1.06, 6.12, 0.0], [3.16, 7.74, 1.36], [3.16, 7.74, 25.71], [5.27, 6.12, 0.0], [7.38, 7.74, 1.36], [7.38, 7.74, 25.71], [-3.17, 6.85, 2.46], [-1.06, 8.62, 3.74], [-3.16, 10.33, 4.93], [-1.06, 6.9, 6.16], [-3.17, 8.6, 7.36], [-1.05, 5.17, 8.6], [-3.15, 6.9, 9.8], [-1.06, 8.65, 11.05], [-3.18, 5.21, 12.26], [-1.05, 9.38, 13.53], [-3.15, 5.21, 14.79], [-1.04, 8.6, 15.99], [-3.16, 6.89, 17.27], [-1.05, 5.16, 18.44], [-3.17, 8.59, 19.7], [-1.05, 6.9, 20.91], [-3.17, 10.32, 22.13], [-1.06, 8.61, 23.33], [-3.17, 6.84, 24.61], [1.05, 1.68, 2.46], [3.16, 3.46, 3.74], [1.05, 5.17, 4.93], [3.16, 1.74, 6.17], [1.06, 3.45, 7.39], [3.17, 0.02, 8.6], [1.06, 1.74, 9.81], [3.18, 3.51, 11.08], [0.98, 0.06, 12.26], [3.12, 1.67, 13.54], [0.98, -0.01, 14.8], [3.16, 3.5, 15.98], [1.06, 1.72, 17.25], [3.17, 0.0, 18.46], [1.06, 3.42, 19.7], [3.16, 1.73, 20.9], [1.05, 5.15, 22.14], [3.16, 3.45, 23.33], [1.05, 1.67, 24.61], [1.05, 6.85, 2.46], [3.16, 8.62, 3.74], [1.05, 10.34, 4.93], [3.16, 6.91, 6.17], [1.06, 8.61, 7.37], [3.15, 5.18, 8.6], [1.04, 6.9, 9.82], [3.17, 8.68, 11.08], [1.05, 5.29, 12.39], [3.23, 6.81, 13.53], [-1.1, 6.89, 13.52], [3.14, 8.64, 15.97], [1.04, 6.88, 17.27], [3.15, 5.17, 18.44], [1.06, 8.6, 19.7], [3.16, 6.9, 20.9], [1.05, 10.32, 22.13], [3.17, 8.62, 23.33], [1.05, 6.84, 24.61], [5.27, 6.85, 2.46], [7.38, 8.62, 3.74], [5.27, 10.33, 4.93], [7.38, 6.91, 6.17], [5.27, 8.6, 7.37], [7.38, 5.17, 8.6], [5.26, 6.89, 9.8], [7.37, 8.65, 11.09], [5.35, 5.2, 12.26], [7.39, 6.82, 13.54], [5.34, 5.2, 14.8], [7.38, 8.65, 15.97], [5.27, 6.88, 17.27], [7.38, 5.16, 18.47], [5.27, 8.59, 19.7], [7.38, 6.9, 20.9], [5.27, 10.32, 22.14], [7.38, 8.62, 23.33], [5.27, 6.84, 24.61], [-3.17, 9.44, 2.52], [-1.06, 6.04, 3.74], [-3.17, 7.74, 4.92], [-1.05, 9.49, 6.17], [-3.16, 6.02, 7.36], [-1.05, 7.76, 8.57], [-3.17, 9.48, 9.78], [-1.05, 6.04, 11.02], [-3.19, 7.77, 12.17], [-3.2, 7.78, 14.9], [-1.06, 6.04, 16.05], [-3.15, 9.47, 17.28], [-1.06, 7.75, 18.49], [-3.16, 6.01, 19.7], [-1.06, 9.48, 20.9], [-3.17, 7.73, 22.15], [-1.06, 6.04, 23.33], [-3.17, 9.43, 24.55], [1.05, 4.27, 2.52], [3.16, 0.88, 3.75], [1.05, 2.58, 4.93], [3.16, 4.33, 6.17], [1.05, 0.86, 7.37], [3.17, 2.61, 8.62], [1.05, 4.34, 9.88], [3.17, 0.92, 11.01], [1.06, 2.66, 12.18], [3.2, 4.24, 13.52], [1.06, 2.57, 14.88], [3.17, 0.89, 16.05], [1.05, 4.29, 17.27], [3.16, 2.6, 18.45], [1.05, 0.84, 19.69], [3.16, 4.32, 20.89], [1.05, 2.56, 22.15], [3.16, 0.87, 23.32], [1.05, 4.26, 24.55], [1.05, 9.44, 2.52], [3.16, 6.04, 3.75], [1.06, 7.74, 4.92], [3.16, 9.49, 6.17], [1.05, 6.03, 7.37], [3.16, 7.77, 8.62], [1.06, 9.48, 9.79], [3.16, 6.08, 11.01], [1.08, 7.82, 12.18], [3.14, 9.42, 13.53], [1.07, 7.64, 14.86], [3.17, 6.07, 16.05], [1.06, 9.46, 17.28], [3.17, 7.76, 18.45], [1.05, 6.0, 19.71], [3.16, 9.48, 20.9], [1.06, 7.73, 22.15], [3.16, 6.04, 23.32], [1.05, 9.43, 24.55], [5.27, 9.44, 2.52], [7.38, 6.04, 3.75], [5.27, 7.74, 4.92], [7.38, 9.49, 6.17], [5.27, 6.02, 7.37], [7.38, 7.77, 8.62], [5.28, 9.47, 9.78], [7.39, 6.09, 10.98], [5.27, 7.78, 12.18], [7.38, 9.42, 13.52], [5.28, 7.78, 14.9], [7.39, 6.05, 16.07], [5.26, 9.47, 17.27], [7.39, 7.76, 18.45], [5.27, 6.01, 19.69], [7.38, 9.48, 20.89], [5.27, 7.73, 22.14], [7.38, 6.04, 23.32], [5.27, 9.43, 24.55]], "top_of_the_easiest_route_A": [[-3.16, 8.68, 0.0], [-1.06, 10.3, 1.26], [-1.06, 10.3, 25.81], [1.06, 3.52, 0.0], [3.16, 5.14, 1.26], [3.16, 5.14, 25.81], [1.06, 8.68, 0.0], [3.16, 10.3, 1.26], [3.16, 10.3, 25.81], [5.27, 8.68, 0.0], [7.38, 10.3, 1.26], [7.38, 10.3, 25.81], [-3.16, 6.12, 0.0], [-1.06, 7.74, 1.36], [-1.06, 7.74, 25.71], [1.06, 0.95, 0.0], [3.16, 2.57, 1.36], [3.16, 2.57, 25.71], [1.06, 6.12, 0.0], [3.16, 7.74, 1.36], [3.16, 7.74, 25.71], [5.27, 6.12, 0.0], [7.38, 7.74, 1.36], [7.38, 7.74, 25.71], [-3.17, 6.86, 2.46], [-1.06, 8.64, 3.74], [-3.16, 10.36, 4.93], [-1.05, 6.94, 6.17], [-3.17, 8.64, 7.38], [-1.05, 5.27, 8.64], [-3.04, 6.93, 9.86], [-1.08, 8.74, 11.04], [-3.28, 5.21, 12.28], [1.03, 8.02, 12.51], [-3.19, 5.14, 14.76], [-1.07, 8.57, 16.0], [-3.16, 6.81, 17.25], [-1.05, 5.12, 18.45], [-3.17, 8.55, 19.7], [-1.06, 6.86, 20.9], [-3.17, 10.3, 22.13], [-1.06, 8.6, 23.32], [-3.17, 6.83, 24.61], [1.05, 1.69, 2.46], [3.16, 3.47, 3.74], [1.05, 5.19, 4.94], [3.16, 1.78, 6.18], [1.07, 3.48, 7.33], [3.17, 0.06, 8.61], [1.05, 1.8, 9.8], [3.09, 3.61, 11.11], [1.05, 0.1, 12.16], [3.13, 1.64, 13.5], [1.03, -0.09, 14.78], [3.15, 3.42, 15.99], [1.05, 1.65, 17.26], [3.17, -0.05, 18.46], [1.05, 3.39, 19.68], [3.16, 1.7, 20.89], [1.05, 5.13, 22.13], [3.16, 3.43, 23.32], [1.05, 1.66, 24.61], [1.05, 6.86, 2.46], [3.16, 8.64, 3.74], [1.05, 10.35, 4.94], [3.16, 6.95, 6.18], [1.06, 8.64, 7.38], [3.15, 5.24, 8.6], [0.9, 6.88, 10.07], [3.15, 8.69, 11.1], [-1.08, 6.53, 12.59], [3.23, 6.8, 13.46], [1.04, 5.14, 14.7], [3.2, 8.58, 16.0], [1.05, 6.82, 17.26], [3.15, 5.12, 18.45], [1.05, 8.55, 19.69], [3.16, 6.86, 20.89], [1.05, 10.29, 22.13], [3.16, 8.6, 23.32], [1.05, 6.83, 24.61], [5.27, 6.86, 2.46], [7.38, 8.64, 3.74], [5.28, 10.36, 4.93], [7.38, 6.95, 6.17], [5.27, 8.65, 7.36], [7.38, 5.25, 8.61], [5.31, 7.0, 9.77], [7.42, 8.94, 11.12], [5.32, 5.26, 12.25], [7.42, 6.79, 13.5], [5.3, 5.1, 14.8], [7.37, 8.59, 15.99], [5.27, 6.81, 17.26], [7.38, 5.11, 18.45], [5.27, 8.55, 19.7], [7.38, 6.86, 20.88], [5.27, 10.3, 22.13], [7.38, 8.6, 23.32], [5.27, 6.83, 24.61], [-3.17, 9.45, 2.52], [-1.06, 6.06, 3.75], [-3.17, 7.77, 4.93], [-1.06, 9.52, 6.18], [-3.17, 6.07, 7.37], [-1.03, 7.85, 8.59], [-3.19, 9.55, 9.77], [-3.27, 7.87, 12.16], [-1.06, 9.34, 13.54], [-3.19, 7.67, 14.9], [-1.05, 5.98, 16.0], [-3.18, 9.39, 17.28], [-1.06, 7.69, 18.46], [-3.16, 5.96, 19.69], [-1.06, 9.45, 20.89], [-3.17, 7.7, 22.14], [-1.06, 6.02, 23.32], [-3.17, 9.42, 24.55], [1.05, 4.28, 2.52], [3.16, 0.89, 3.75], [1.06, 2.59, 4.91], [3.18, 4.37, 6.16], [1.05, 0.9, 7.37], [3.2, 2.64, 8.64], [1.06, 4.33, 9.68], [3.16, 0.99, 10.97], [1.02, 2.65, 12.19], [3.21, 4.21, 13.59], [1.05, 2.52, 14.9], [3.14, 0.83, 16.02], [1.05, 4.24, 17.22], [3.16, 2.54, 18.44], [1.05, 0.8, 19.69], [3.16, 4.28, 20.89], [1.05, 2.54, 22.13], [3.16, 0.85, 23.32], [1.05, 4.25, 24.55], [1.05, 9.45, 2.52], [3.16, 6.06, 3.75], [1.06, 7.76, 4.92], [3.16, 9.53, 6.17], [1.05, 6.07, 7.39], [3.12, 7.81, 8.64], [1.05, 9.51, 9.77], [3.28, 6.17, 10.92], [1.1, 5.35, 12.2], [3.12, 9.37, 13.58], [1.08, 7.67, 14.95], [3.17, 5.98, 16.0], [1.07, 9.4, 17.25], [3.16, 7.7, 18.45], [1.05, 5.97, 19.7], [3.16, 9.45, 20.89], [1.05, 7.71, 22.14], [3.16, 6.02, 23.32], [1.05, 9.42, 24.55], [5.27, 9.45, 2.52], [7.38, 6.06, 3.75], [5.27, 7.76, 4.92], [7.38, 9.54, 6.2], [5.27, 6.06, 7.35], [7.41, 7.86, 8.59], [5.27, 9.54, 9.77], [7.38, 6.21, 10.99], [5.33, 7.82, 12.15], [7.36, 9.32, 13.62], [5.28, 7.66, 14.88], [7.4, 6.0, 16.02], [5.28, 9.4, 17.27], [7.38, 7.7, 18.45], [5.27, 5.96, 19.69], [7.38, 9.45, 20.89], [5.28, 7.7, 22.14], [7.38, 6.02, 23.32], [5.27, 9.42, 24.55]]}, "notes_on_the_results": {"doubts": ["For the Al vacancy, at the boundary: the final single point at its highest point along [11-1] is magnetic, which lowers it by 0.06 eV in r²SCAN, and it wasn't relaxed in that state.", "For the Al vacancy, in the perfect crystal: the final single point at its lowest form is magnetic, which lowers it by 0.44 eV in r²SCAN, 0.11 eV in PBEsol and 0.19 eV in RPBE, and it wasn't relaxed in that state.", "For the Al vacancy, in the perfect crystal: the final single point at its highest point in any direction is magnetic, which lowers it by 0.10 eV in r²SCAN, and it wasn't relaxed in that state."]}, "run_times": ["search for forms and paths on the learned potential PET-MAD (175 atoms): 9,368 s on 16 vCPUs (AMD EPYC).", "r²SCAN relaxations of forms, paths and saddles in the DFT code, 44 runs (127 to 175 atoms): 115 to 11,624 s each on 8 vCPUs (AMD EPYC, AMD EPYC 9755, Intel Xeon).", "search for forms and paths on the learned potential PET-MAD, 12 runs (127 to 175 atoms): 6 to 3,235 s each on 8 vCPUs (AMD EPYC, Intel Xeon).", "r²SCAN single point, with a search for lower electronic states, in the DFT code, 24 runs (175 atoms): 2,477 to 11,258 s each on 16 vCPUs (AMD EPYC, AMD EPYC 9755, Intel Xeon).", "PBEsol stresses of the perfect crystal, for its lattice, in the DFT code (2 atoms): 5 s on 16 vCPUs (AMD EPYC).", "PBEsol single point, with a search for lower electronic states, in the DFT code, 4 runs (175 atoms): 364 to 1,318 s each on 16 vCPUs (Intel Xeon).", "RPBE stresses of the perfect crystal, for its lattice, in the DFT code (2 atoms): 5 s on 16 vCPUs (AMD EPYC).", "RPBE single point, with a search for lower electronic states, in the DFT code, 4 runs (175 atoms): 340 to 928 s each on 16 vCPUs (AMD EPYC, Intel Xeon).", "r²SCAN single point, with a search for lower electronic states, in the DFT code, 12 runs (127 to 176 atoms): 28 to 91 s each on one H200.", "PBEsol single point, with a search for lower electronic states, in the DFT code (176 atoms): 19 s on one H100.", "RPBE single point, with a search for lower electronic states, in the DFT code, 5 runs (127 to 176 atoms): 17 to 26 s each on one H200.", "PBEsol single point, with a search for lower electronic states, in the DFT code, 4 runs (127 to 128 atoms): 17 to 20 s each on one H200."]}